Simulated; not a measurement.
{"formula": "TiAg9", "space_group": "C2/m", "property": "magnetic ground state among collinear orders", "method": {"name": "r²SCAN", "program": "dft", "known_error": "On metals with no moment on V to Ni or in an f shell in our tests, it told rightly whether a magnet has a net moment or is an antiferromagnet in 4 of 7, gave moments to 7 of 18 that have no magnetic order, and made weak magnets' moments several times too large. Its competing phases and elements may have used any of our builds. Put on one zero, their energies agreed within 0.13 meV per atom in nine of ten, but about one magnetic run in fifty ended in another state."}, "notes": ["The moments are spins alone, and a site's is that within a sphere whose radius is about 0.4 of its atom's shortest bond.", "r²SCAN can give a metal moments that are too large, or that the real one lacks, and can choose the wrong order."], "caution": "Some of these results are doubtful; see the notes after them.", "structure": {"cell": {"a": 9.136, "b": 4.058, "c": 9.286, "beta": 90.67}, "sites": [["Ti", "2a", 0, 0, 0], ["Ag", "2d", 0, 0.5, 0.5], ["Ag", "4i", 0.1007, 0, 0.2996], ["Ag", "4i", 0.2001, 0, 0.6006], ["Ag", "4i", 0.2995, 0, 0.9028], ["Ag", "4i", 0.4031, 0, 0.1991]], "relaxed_in": "r²SCAN", "starting_structure": "a guess, made by putting other elements into a structure that a learned potential had relaxed, and scaling its cell"}, "values": {"magnetic_order": "antiferromagnetic", "kind_of_order_is_decided_in_this_method": true, "net_moment_μB_per_formula_unit": 0.0, "site_moments_μB": {"Ti": [1.1, -1.1]}, "list_of_orders": [{"order": "the ground state's order (spins opposed in all of the Ti–Ti pairs at 4.08 Å, half at 4.98 Å and none at 9.27 Å)", "energy_meV_per_magnetic_atom": -53}, {"order": "spins opposed in none of the Ti–Ti pairs at 4.08 Å, all at 4.98 Å and none at 9.27 Å", "energy_meV_per_magnetic_atom": -46}, {"order": "spins opposed in all of the Ti–Ti pairs at 4.08 Å, half at 4.98 Å and all at 9.27 Å", "energy_meV_per_magnetic_atom": -32}, {"order": "spins opposed in none of the Ti–Ti pairs at 4.08 Å, all at 4.98 Å and all at 9.27 Å", "energy_meV_per_magnetic_atom": -25}, {"order": "parallel spins (0.8 μB on Ti)", "energy_meV_per_magnetic_atom": 0}]}, "ground_state": {"method": "r²SCAN", "program": "dft", "energy_above_hull_meV_per_atom": 56}, "notes_on_the_results": {"notes": ["By their coarse meshes of k-points, the list's energies can be several meV off.", "Spins are opposed in all of the Ti–Ti pairs at 4.06 Å and in half at 5.00 Å. The spins form alternating (110) layers, 3.7 Å apart.", "This is the lowest state found from seven collinear starts. The list's distances and energies, per Ti, are from rougher runs with fewer k-points, on the structure relaxed from parallel spins. With the two compared states relaxed and with the full k-points, this state lies 51 meV per Ti below parallel spins. The list leaves out further states, from −2.7 up.", "By our own fit to the orders' energies, the couplings compete. So a non-collinear order, which this search leaves out, is likely to be lower."]}}